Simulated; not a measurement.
{"formula": "Sc7S", "space_group": "Cmcm", "property": "a calculation that gave no result", "of": {"calculation": "magnetocrystalline anisotropy", "settings": {"functional": "r2SCAN", "self-consistent": false}}, "method": {"name": "magnetocrystalline anisotropy, for the crystal as relaxed in r²SCAN", "program": "dft"}, "caution": "The crystal's structure or ground state is in some doubt; see the notes after the results.", "structure": {"cell": {"a": 3.516, "b": 11.473, "c": 17.849}, "sites": [["Sc", "4c", 0, 0.0346, 0.25], ["Sc", "8f", 0, 0.1446, 0.0153], ["Sc", "8f", 0, 0.2522, 0.6558], ["Sc", "8f", 0, 0.476, 0.1101], ["S", "4c", 0, 0.3558, 0.25]], "relaxed_in": "r²SCAN", "starting_structure": "a guess, made by putting other elements into a known structure and scaling its cell"}, "ground_state": {"method": "r²SCAN", "program": "dft", "energy_above_hull_meV_per_atom": 58, "magnetic_order": "ferromagnetic", "kind_of_order_is_decided_in_this_method": false}, "notes_on_the_results": {"notes": ["The anisotropy is not settled, since the spins' response to spin–orbit coupling could not be solved.", "The remaining notes are on the crystal's structure and ground state.", "The magnetic order is undecided, since the lowest states are too close to rank with confidence. DFT often gives a metal weak moments that the real one lacks, so this one's may not be real.", "In its magnetic order, a distortion shifts atoms by up to 0.02 Å, which is averaged out in the structure that is given."]}, "run_times": {"this_calculation": ["r²SCAN single point with force-theorem magnetic anisotropy, stopped by an error (16 atoms, 225 k-points, spin-polarised): 3.8 min on 16 vCPUs (AMD EPYC)."]}}